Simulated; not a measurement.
{"series": "The size of Hf on a site of Ga in crystals with a gap, at the charge 0", "what_changes": "the host", "about": "These values are gathered from the members' own records, and the series may have further members that aren't given here. A pair of members is compared in the methods that have both. The methods disagree on it if two put it in opposite orders, each by more than any stated margin, and it's otherwise too close to tell if one is within that margin. Signs are counted likewise. A percentage is null where the mean size is within the margin. Agreement between methods doesn't show that they're right.", "quantities": [{"quantity": "the relaxation volume, in Å³", "methods_and_checks": ["Plane-wave PAW DFT, from supercells' stresses, with each method on its own lattice. Against measurements, and as a share of their mean size, HSE06 missed the volumes of 12 dopants in Si, Ge, GaAs and diamond by 20% on average, the pressure shifts of 16 levels in Si, Ge, GaAs and InP by 19%, and the traceless dipoles of 6 defects in Si and diamond by 26%, with every clear sign right. Most of those levels' shifts are largely the band's own. No other host was checked, and so no oxide or nitride."], "members": [{"member": "zinc-blende GaAs", "HSE06": 12.5, "DD-r²SCAN": 12.6, "r²SCAN": 12.4}, {"member": "zinc-blende GaP", "HSE06": 11.6, "DD-r²SCAN": 11.7, "r²SCAN": 11.5}], "agreement": {"margin": 0.7, "all methods": {"on_each_member's_sign": {"agree": 2, "disagree": 0}, "on_each_pair's_order": {"agree": 1, "disagree": 0}}, "DD-r²SCAN against HSE06": {"on_each_member's_sign": {"agree": 2, "disagree": 0}, "on_each_pair's_order": {"agree": 1, "disagree": 0}, "mean_difference": 0.1, "mean_absolute_difference_as_percent_of_the_mean_size": 0.8, "mean_absolute_difference_in_changes_between_members_as_percent_of_their_mean_size": 0.0}, "r²SCAN against HSE06": {"on_each_member's_sign": {"agree": 2, "disagree": 0}, "on_each_pair's_order": {"agree": 1, "disagree": 0}, "mean_difference": -0.1, "mean_absolute_difference_as_percent_of_the_mean_size": 0.8, "mean_absolute_difference_in_changes_between_members_as_percent_of_their_mean_size": 0.0}}}]}